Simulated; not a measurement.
{"property": "nucleation of a metal on a surface: a small cluster, flat against heaped", "metal": "Bi", "atoms": 4, "substrate": "monolayer WSe₂", "series": ["Bi clusters on monolayer WSe₂, by the number of atoms", "Clusters of 4 atoms on monolayer WSe₂, by the metal", "Clusters of 4 Bi atoms, by the substrate"], "slab": "It's one free-standing layer. Its cell has 48 atoms.", "method": "Plane-wave PAW DFT, with a dipole correction, a 2×2 k-mesh and 0.03 eV of Gaussian smearing, from which the energies are extrapolated to none. r²SCAN+rVV10 (cutoff 450 eV) chose the structures. PBEsol (420 eV) and rev-vdW-DF2 (420 eV) relaxed those again wherever they give a value, with no wider search. Each of these has its own lattice constant. HSE06+D3(BJ) (420 eV) gives single points on r²SCAN+rVV10's structures. In the DFT code each final energy had a search for lower electronic states with collinear spins, which doesn't try every magnetic order. There is no spin–orbit, zero-point or thermal term, and no vibrations were calculated. The free atom is in each method's lowest state, which needn't be the real atom's.", "search": "The learned potentials PET-MAD-S v1.6.0 and PET-OMat-S v1.0.0 (with D3) and a third one relaxed 450 random, grown and altered starts, and any that split or came within 4.3 Å of its periodic image was dropped. r²SCAN+rVV10 at 450 eV on a 1×1 k-mesh shifted off Γ began to relax 16 of their low structures, and went on with 8, of which 4 had the full settings. A potential also chose some of the relaxations' steps, but every structure here ends on DFT's own forces (at most 0.06 eV/Å, or 0.08 in the other relaxed methods). The flat cluster was relaxed from a structure that another search had found.", "definitions": "A cluster is heaped if an atom sits on top of others, or stands over 1.2 Å above one and clearly further from the slab, so an upright one counts. Any other is called flat, and can be tilted, puckered or even three-dimensional. Either may be a saddle. One under which a bond of the slab has parted counts apart, as reacted. Reactions, alloying and defects weren't searched for. But for their difference, the energies are of the lower of flat and heaped, and a positive binding is a gain.", "known_errors": "This method missed our own marks against measurements. In r²SCAN+rVV10, dimers' binding on metals had a median error of 47% (0.09 eV; always guessing the measured median gives 34%), too strong in 6 of 14, with the right sign in 10 of 11 changes over 0.1 eV. Lone atoms' binding, nearly all on metals, had a median error of 26% (0.53 eV; always guessing the measured median gives 15%), too strong in 21 of 26, with the right sign in 48 of 62 changes over 0.1 eV. Whether the flat cluster of six is the lower gave the observed wetting in 50 of 59 pairs, and wrongly said 'wets' in 9 and 'does not wet' in 0, while guessing that metals alone are wetted gets 50. No nitride, silica or passivated face was among these. A search of twice the effort from another seed, on 25 random pairs of this sort, ended over 0.1 eV lower for 8 of 129 structures and as much higher for 1 (by at most 1.2 eV, or 11% of that one's binding against free atoms). It found 6 forms that the first hadn't, and missed 3. With a denser mesh (and a metal one layer thicker) or a wider sheet, the binding per atom of 12 clusters of four against free atoms moved by at most 0.09 eV (2%). Heaped less flat moved by at most 0.11 eV (10% of its mean size), but for one case whose new search missed the lowest heap, by 2.0 eV.", "note": "Its flat form's atoms differ in height by 0.8 Å, so that form isn't a level layer.", "energies_eV": {"heaped less flat, for the whole cluster (positive if flat is lower)": {"r²SCAN+rVV10": -1.48, "PBEsol": -1.79, "rev-vdW-DF2": -1.6, "HSE06+D3(BJ)": -1.47}, "binding per atom, against lone adatoms": {"r²SCAN+rVV10": 1.84, "PBEsol": 2.22, "rev-vdW-DF2": 2.06, "HSE06+D3(BJ)": 1.86}, "binding of the last atom, against a lone adatom": {"r²SCAN+rVV10": 3.15, "PBEsol": 3.68, "rev-vdW-DF2": 3.36}, "binding per atom, against free atoms": {"r²SCAN+rVV10": 2.13, "PBEsol": 2.48, "rev-vdW-DF2": 2.4, "HSE06+D3(BJ)": 2.41}, "binding against two clusters, of 2 and 2 atoms": {"r²SCAN+rVV10": 3.24, "PBEsol": 3.37, "rev-vdW-DF2": 2.92, "HSE06+D3(BJ)": 3.22}}, "agreement_on_the_sign": {"heaped less flat, for the whole cluster (positive if flat is lower)": "all 4 methods agree", "binding per atom, against lone adatoms": "all 4 methods agree"}, "structures_in_r²SCAN+rVV10": {"surface_cell_ang": [[13.2, 0.0], [6.6, 11.43]], "flat": {"shape": "three-dimensional", "raised_atoms": 0, "distances_between_neighbours_ang": [2.93, 2.93, 2.93, 2.94], "each_atom's_nearest_in_the_slab_ang": ["Se 3.78", "Se 4.12", "Se 3.66", "Se 4.22"], "heights_over_the_clean_slab's_highest_atom_but_H_ang": [3.29, 3.92, 3.21, 4.01], "largest_move_of_a_slab_atom_but_H_ang": 0.01, "bader_charge_e": 0.15, "atoms'_Hirshfeld_moments_muB": [-0.7, 0.7, -0.6, 0.7], "moment_of_the_cell_muB": 0.0, "highest_filled_and_lowest_empty_level_on_the_mesh_from_the_vacuum_eV": [-4.81, -3.7], "binding_within_the_cluster_lifted_off_and_frozen_eV": 6.26, "binding_of_that_frozen_cluster_to_the_slab_eV": 0.79, "distance_to_its_periodic_image_ang": 9.1, "atoms_from_its_middle_ang": ["Bi -0.05 2.01 -0.31", "Bi 2.03 0.03 0.31", "Bi 0.03 -1.99 -0.40", "Bi -2.02 -0.05 0.40"], "nearest_slab_atoms_ang": ["Se 1.64 -2.69 -3.61", "Se -1.67 -2.70 -3.61", "Se -0.01 0.17 -3.61", "Se -1.66 3.02 -3.62", "Se 1.64 3.02 -3.61", "Se 3.29 0.16 -3.61"]}, "heaped": {"shape": "three-dimensional", "raised_atoms": 1, "distances_between_neighbours_ang": [2.98, 2.98, 2.98, 2.99, 2.99, 2.99], "each_atom's_nearest_in_the_slab_ang": ["Se 3.87", "Se 5.90", "Se 3.85", "Se 3.86"], "heights_over_the_clean_slab's_highest_atom_but_H_ang": [3.46, 5.88, 3.43, 3.43], "largest_move_of_a_slab_atom_but_H_ang": 0.01, "bader_charge_e": 0.13, "atoms'_Hirshfeld_moments_muB": [0.0, 0.0, 0.0, 0.0], "moment_of_the_cell_muB": 0.0, "highest_filled_and_lowest_empty_level_on_the_mesh_from_the_vacuum_eV": [-5.22, -3.29], "binding_within_the_cluster_lifted_off_and_frozen_eV": 7.84, "binding_of_that_frozen_cluster_to_the_slab_eV": 0.69, "distance_to_its_periodic_image_ang": 10.2, "atoms_from_its_middle_ang": ["Bi -0.03 -1.73 -0.59", "Bi 0.00 0.02 1.83", "Bi -1.48 0.88 -0.62", "Bi 1.50 0.83 -0.62"], "nearest_slab_atoms_ang": ["Se 0.00 -0.02 -4.07", "Se -1.64 2.83 -4.06", "Se 3.30 -0.03 -4.06", "Se 1.65 2.83 -4.06", "Se -3.29 -0.03 -4.06", "Se -1.65 -2.88 -4.06", "Se 1.65 -2.88 -4.06"]}}, "states_in_HSE06+D3(BJ)": {"flat": {"moment_of_the_cell_muB": 0.0, "highest_filled_and_lowest_empty_level_on_the_mesh_from_the_vacuum_eV": [-4.91, -3.56]}, "heaped": {"moment_of_the_cell_muB": 0.0, "highest_filled_and_lowest_empty_level_on_the_mesh_from_the_vacuum_eV": [-5.39, -3.09]}, "clean slab": {"band_edges_from_the_vacuum_on_a_3x3_mesh_through_Gamma_eV": [-5.48, -3.44]}, "D3's_part_of_heaped_less_flat_which_can_jump_with_coordination_eV": 0.23}, "lone_adatom": {"binding_against_the_free_atom_eV": {"r²SCAN+rVV10": 0.29, "PBEsol": 0.26, "rev-vdW-DF2": 0.34, "HSE06+D3(BJ)": 0.55}, "in_r²SCAN+rVV10": {"each_atom's_nearest_in_the_slab_ang": ["Se 3.69"], "heights_over_the_clean_slab's_highest_atom_but_H_ang": [3.16], "largest_move_of_a_slab_atom_but_H_ang": 0.01, "bader_charge_e": 0.08, "atoms'_Hirshfeld_moments_muB": [2.7], "moment_of_the_cell_muB": 3.0, "highest_filled_and_lowest_empty_level_on_the_mesh_from_the_vacuum_eV": [-5.14, -3.54]}}, "free_atom's_unpaired_electrons": {"r²SCAN+rVV10": 3.0, "PBEsol": 3.0, "rev-vdW-DF2": 3.0, "HSE06+D3(BJ)": 3.0}, "clean_slab_in_r²SCAN+rVV10": {"band_edges_from_the_vacuum_on_a_3x3_mesh_through_Gamma_eV": [-5.35, -3.64]}, "other_runs": "Those of the lone adatom, the clean slab and the other references are in this pair's record of two atoms, and each smaller cluster's in its own.", "run_times": ["relaxations with a learned potential, and not DFT, 5 runs (52 atoms): 1 to 12 s each on one shared H100.", "search for a cluster's structures on the learned potential PET-MAD-S v1.6.0 (52 atoms): 284 s on 8 vCPUs (AMD EPYC).", "search for a cluster's structures on the learned potential PET-OMat-S v1.0.0 (52 atoms): 209 s on 8 vCPUs (AMD EPYC).", "r²SCAN+rVV10 points of a first look at a cluster, in the DFT code, 7 runs (52 atoms): 103 to 238 s each on 8 vCPUs (AMD EPYC, AMD EPYC 9755, Intel Xeon).", "r²SCAN+rVV10 points of a first look at a cluster (first steps chosen on PET-MAD-S v1.6.0, corrected to them), in the DFT code, 5 runs (52 atoms): 131 to 334 s each on 8 vCPUs (AMD EPYC, Intel Xeon).", "r²SCAN+rVV10 points of a first look at a cluster (first steps chosen on PET-OMat-S v1.0.0, corrected to them), in the DFT code, 4 runs (52 atoms): 116 to 529 s each on 8 vCPUs (AMD EPYC, Intel Xeon).", "r²SCAN+rVV10 points that relax a cluster, in the DFT code, 5 runs (52 atoms): 26 to 567 s each on 8 vCPUs (AMD EPYC).", "r²SCAN+rVV10 points that relax a cluster (first steps chosen on PET-OMat-S v1.0.0, corrected to them), in the DFT code (52 atoms): 316 s on 8 vCPUs (AMD EPYC 9755).", "r²SCAN+rVV10 points that relax a cluster, with the search for lower states, in the DFT code, 3 runs (52 atoms): 401 to 873 s each on 16 vCPUs (AMD EPYC, Intel Xeon).", "r²SCAN+rVV10 points that relax a cluster, with the search for lower states (first steps chosen on PET-MAD-S v1.6.0, corrected to them), in the DFT code (52 atoms): 892 s on 16 vCPUs (Intel Xeon).", "PBEsol points that relax a cluster, with the search for lower states, in the DFT code (52 atoms): 543 s on 16 vCPUs (AMD EPYC).", "rev-vdW-DF2 points that relax a cluster, with the search for lower states, in the DFT code (52 atoms): 355 s on 16 vCPUs (AMD EPYC).", "HSE06+D3(BJ) single point of a cluster on its slab, with the search for lower states, in the DFT code, 2 runs (52 atoms): 1,811 to 2,905 s each on 32 vCPUs (AMD EPYC 9755, Intel Xeon).", "r²SCAN+rVV10 single points of a cluster lifted off its slab, with the search for lower states, in the DFT code, 2 runs (4 atoms): 105 to 193 s each on 8 vCPUs (AMD EPYC 9755).", "PBEsol points that relax a cluster, with the search for lower states (first steps chosen on PET-MAD-S v1.6.0, corrected to them), in the DFT code (52 atoms): 126 s on 16 vCPUs (Intel Xeon).", "rev-vdW-DF2 points that relax a cluster, with the search for lower states (first steps chosen on PET-MAD-S v1.6.0, corrected to them), in the DFT code (52 atoms): 150 s on 16 vCPUs (Intel Xeon 6975P-C).", "r²SCAN+rVV10 points that relax a cluster, with the search for lower states, in the DFT code (52 atoms): 21 s on one H100.", "PBEsol points that relax a cluster, with the search for lower states, in the DFT code (52 atoms): 33 s on one H100.", "rev-vdW-DF2 points that relax a cluster, with the search for lower states, in the DFT code (52 atoms): 23 s on one H100.", "HSE06+D3(BJ) single point of a cluster on its slab, with the search for lower states, in the DFT code (52 atoms): 69 s on one H100.", "r²SCAN+rVV10 single points of a cluster lifted off its slab, with the search for lower states, in the DFT code (4 atoms): 12 s on one H100."]}